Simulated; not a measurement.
{"series": "Covers on the 1.06 nm (100) film of TiN (rock salt)", "what_changes": "the element on its upper face, at 5.6 atoms per nm²", "about": "These values are gathered from the members' own records, and the series may have further members that aren't given here. A pair of members is compared in the methods that have both. The methods disagree on it if two put it in opposite orders, each by more than any stated margin, and it's otherwise too close to tell if one is within that margin. Signs are counted likewise. A percentage is null where the mean size is within the margin. Agreement between methods doesn't show that they're right.", "quantities": [{"quantity": "the change in the ballistic conductance along [011], in % of the bare film's", "methods_and_checks": ["Plane-wave DFT in VASP, for perfect, free-standing cuts through the crystal, relaxed in r²SCAN, and scaled to each other method's lattice. The cover has one atom in every 2 repeats of the bare film, or 5.6 per nm². It's perfectly ordered, so it changes the bands but scatters nothing. Its atoms lie 4.2 Å apart, in rows that are 4.2 Å apart and run at 45° to [011] and 0° to [001]. Sizes are nominal. The ballistic conductance counts the open channels at 300 K, and isn't a resistivity. It hasn't been checked against measurements."], "members": [{"member": "Cl", "r²SCAN": -12.0, "PBEsol": -12.0, "RPBE": -12.0}, {"member": "F", "r²SCAN": -12.0, "PBEsol": -12.0, "RPBE": -12.0}, {"member": "H", "note": "In r²SCAN the cover is unstable to its molecules at this coverage.", "r²SCAN": -11.0, "PBEsol": -11.0, "RPBE": -11.0}, {"member": "N", "note": "In r²SCAN the cover is unstable to its molecules at this coverage.", "r²SCAN": -16.0, "PBEsol": -16.0, "RPBE": -16.0}, {"member": "O", "note": "An atom moved by 0.7 Å from the bare film, so this has partly rebuilt itself, and may no longer have the named faces or the crystal's packing.", "r²SCAN": -26.0, "PBEsol": -26.0, "RPBE": -26.0}], "agreement": {"margin": 3.0, "all methods": {"on_each_member's_sign": {"agree": 5, "disagree": 0}, "on_each_pair's_order": {"agree": 7, "disagree": 0, "too_close_to_tell": 3}}, "PBEsol against r²SCAN": {"on_each_member's_sign": {"agree": 5, "disagree": 0}, "on_each_pair's_order": {"agree": 7, "disagree": 0, "too_close_to_tell": 3}, "mean_difference": 0.0, "mean_absolute_difference_as_percent_of_the_mean_size": 0.0, "mean_absolute_difference_in_changes_between_members_as_percent_of_their_mean_size": 0.0}, "RPBE against r²SCAN": {"on_each_member's_sign": {"agree": 5, "disagree": 0}, "on_each_pair's_order": {"agree": 7, "disagree": 0, "too_close_to_tell": 3}, "mean_difference": 0.0, "mean_absolute_difference_as_percent_of_the_mean_size": 0.0, "mean_absolute_difference_in_changes_between_members_as_percent_of_their_mean_size": 0.0}}}, {"quantity": "the change in the ballistic conductance along [001], in % of the bare film's", "methods_and_checks": ["Plane-wave DFT in VASP, for perfect, free-standing cuts through the crystal, relaxed in r²SCAN, and scaled to each other method's lattice. The cover has one atom in every 2 repeats of the bare film, or 5.6 per nm². It's perfectly ordered, so it changes the bands but scatters nothing. Its atoms lie 4.2 Å apart, in rows that are 4.2 Å apart and run at 45° to [011] and 0° to [001]. Sizes are nominal. The ballistic conductance counts the open channels at 300 K, and isn't a resistivity. It hasn't been checked against measurements."], "members": [{"member": "Cl", "r²SCAN": -14.0, "PBEsol": -14.0, "RPBE": -14.0}, {"member": "F", "r²SCAN": -15.0, "PBEsol": -15.0, "RPBE": -15.0}, {"member": "H", "note": "In r²SCAN the cover is unstable to its molecules at this coverage.", "r²SCAN": -14.0, "PBEsol": -14.0, "RPBE": -14.0}, {"member": "N", "note": "In r²SCAN the cover is unstable to its molecules at this coverage.", "r²SCAN": -16.0, "PBEsol": -16.0, "RPBE": -16.0}, {"member": "O", "note": "An atom moved by 0.7 Å from the bare film, so this has partly rebuilt itself, and may no longer have the named faces or the crystal's packing.", "r²SCAN": -28.0, "PBEsol": -28.0, "RPBE": -28.0}], "agreement": {"margin": 3.0, "all methods": {"on_each_member's_sign": {"agree": 5, "disagree": 0}, "on_each_pair's_order": {"agree": 4, "disagree": 0, "too_close_to_tell": 6}}, "PBEsol against r²SCAN": {"on_each_member's_sign": {"agree": 5, "disagree": 0}, "on_each_pair's_order": {"agree": 4, "disagree": 0, "too_close_to_tell": 6}, "mean_difference": 0.0, "mean_absolute_difference_as_percent_of_the_mean_size": 0.0, "mean_absolute_difference_in_changes_between_members_as_percent_of_their_mean_size": 0.0}, "RPBE against r²SCAN": {"on_each_member's_sign": {"agree": 5, "disagree": 0}, "on_each_pair's_order": {"agree": 4, "disagree": 0, "too_close_to_tell": 6}, "mean_difference": 0.0, "mean_absolute_difference_as_percent_of_the_mean_size": 0.0, "mean_absolute_difference_in_changes_between_members_as_percent_of_their_mean_size": 0.0}}}]}